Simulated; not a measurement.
{"series": "The cleavage of bcc Mo, with H between sites, 1 in 4 cells", "what_changes": "the plane", "about": "These values are gathered from the members' own records, and the series may have further members that aren't given here. A pair of members is compared in the methods that have both. The methods disagree on it if two put it in opposite orders, each by more than any stated margin, and it's otherwise too close to tell if one is within that margin. Signs are counted likewise. A percentage is null where the mean size is within the margin. Agreement between methods doesn't show that they're right.", "quantities": [{"quantity": "the change in the relaxed work of separation, in eV for each guest", "methods_and_checks": ["The work of separation is the energy to part the crystal at a cut, per unit area, and so is the sum of the two new faces' energies. The rigid one moves the two sides apart with no atom relaxed, and the traction is its slope with the opening. The relaxed work's change for each guest is the guest's energy on the new face less that in the crystal, which is the segregation energy in Rice and Wang's theory of embrittlement. A negative one weakens the crystal. The number of guests is fixed, as in a fast fracture, and every cell is neutral. r²SCAN relaxed a member in VASP 6.6.1 (a patched build), and any other functional is a single point on its structures, strained to its own lattice but for HSE06 and r²SCAN+rVV10. On the cases calculated so far, the main method passed its check against published measurements, most of them taken from abstracts or at second hand: against hydrogen's measured heats of adsorption on metals, less those of solution, the sign was right in 16 of 16. The size was off by 27% (0.19 eV) at the median of 16, and typically 1.3 times the measured one, and the order was right in 96% of the pairs whose measurements differ by over 30%."], "members": [{"member": "(1 1 0)", "r2SCAN": -1.4, "PBEsol": -1.36, "RPBE": -1.33, "r2SCAN+rVV10": -1.4}, {"member": "(1 0 0)", "note": "From either of two starts, a single point for PBEsol's value kept under half the moments of the state that it repeats, so it may be another magnetic state's. From either of two starts, a single point for RPBE's value kept under half the moments of the state that it repeats, so it may be another magnetic state's. r²SCAN gave the host's atoms at the faces moments of up to 0.74 μB, though the crystal isn't a magnet. It tends to overstate metals' magnetism.", "r2SCAN": -1.42, "PBEsol": -1.3, "RPBE": -1.36, "r2SCAN+rVV10": -1.41}], "agreement": {"margin": 0.03, "all methods": {"on_each_member's_sign": {"agree": 2, "disagree": 0}, "on_each_pair's_order": {"agree": 0, "disagree": 0, "too_close_to_tell": 1}}, "PBEsol against r2SCAN": {"on_each_member's_sign": {"agree": 2, "disagree": 0}, "on_each_pair's_order": {"agree": 0, "disagree": 0, "too_close_to_tell": 1}, "mean_difference": 0.08, "mean_absolute_difference_as_percent_of_the_mean_size": 5.7, "mean_absolute_difference_in_changes_between_members_as_percent_of_their_mean_size": null}, "RPBE against r2SCAN": {"on_each_member's_sign": {"agree": 2, "disagree": 0}, "on_each_pair's_order": {"agree": 0, "disagree": 0, "too_close_to_tell": 1}, "mean_difference": 0.065, "mean_absolute_difference_as_percent_of_the_mean_size": 4.6, "mean_absolute_difference_in_changes_between_members_as_percent_of_their_mean_size": null}, "r2SCAN+rVV10 against r2SCAN": {"on_each_member's_sign": {"agree": 2, "disagree": 0}, "on_each_pair's_order": {"agree": 0, "disagree": 0, "too_close_to_tell": 1}, "mean_difference": 0.005, "mean_absolute_difference_as_percent_of_the_mean_size": 0.4, "mean_absolute_difference_in_changes_between_members_as_percent_of_their_mean_size": null}}}, {"quantity": "the change in the peak of the rigid traction, in per cent", "methods_and_checks": ["The work of separation is the energy to part the crystal at a cut, per unit area, and so is the sum of the two new faces' energies. The rigid one moves the two sides apart with no atom relaxed, and the traction is its slope with the opening. The relaxed work's change for each guest is the guest's energy on the new face less that in the crystal, which is the segregation energy in Rice and Wang's theory of embrittlement. A negative one weakens the crystal. The number of guests is fixed, as in a fast fracture, and every cell is neutral. r²SCAN relaxed a member in VASP 6.6.1 (a patched build), and any other functional is a single point on its structures, strained to its own lattice but for HSE06 and r²SCAN+rVV10. On the cases calculated so far, the main method passed its check against published measurements, most of them taken from abstracts or at second hand: against hydrogen's measured heats of adsorption on metals, less those of solution, the sign was right in 16 of 16. The size was off by 27% (0.19 eV) at the median of 16, and typically 1.3 times the measured one, and the order was right in 96% of the pairs whose measurements differ by over 30%."], "members": [{"member": "(1 1 0)", "r2SCAN": -8.5, "PBEsol": -7.5, "RPBE": -8.4, "r2SCAN+rVV10": -8.1}, {"member": "(1 0 0)", "note": "From either of two starts, a single point for PBEsol's value kept under half the moments of the state that it repeats, so it may be another magnetic state's. From either of two starts, a single point for RPBE's value kept under half the moments of the state that it repeats, so it may be another magnetic state's. r²SCAN gave the host's atoms at the faces moments of up to 0.74 μB, though the crystal isn't a magnet. It tends to overstate metals' magnetism.", "r2SCAN": -6.8, "PBEsol": -5.8, "RPBE": -6.6, "r2SCAN+rVV10": -6.6}], "agreement": {"margin": 1.0, "all methods": {"on_each_member's_sign": {"agree": 2, "disagree": 0}, "on_each_pair's_order": {"agree": 1, "disagree": 0}}, "PBEsol against r2SCAN": {"on_each_member's_sign": {"agree": 2, "disagree": 0}, "on_each_pair's_order": {"agree": 1, "disagree": 0}, "mean_difference": 1.0, "mean_absolute_difference_as_percent_of_the_mean_size": 13.1, "mean_absolute_difference_in_changes_between_members_as_percent_of_their_mean_size": 0.0}, "RPBE against r2SCAN": {"on_each_member's_sign": {"agree": 2, "disagree": 0}, "on_each_pair's_order": {"agree": 1, "disagree": 0}, "mean_difference": 0.15, "mean_absolute_difference_as_percent_of_the_mean_size": 2.0, "mean_absolute_difference_in_changes_between_members_as_percent_of_their_mean_size": 5.9}, "r2SCAN+rVV10 against r2SCAN": {"on_each_member's_sign": {"agree": 2, "disagree": 0}, "on_each_pair's_order": {"agree": 1, "disagree": 0}, "mean_difference": 0.3, "mean_absolute_difference_as_percent_of_the_mean_size": 3.9, "mean_absolute_difference_in_changes_between_members_as_percent_of_their_mean_size": 11.8}}}]}